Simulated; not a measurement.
{"title": "Ordered monolayers of R–PO(OH)₂ (R = biphenyl-4-yl) on bare Ru(0001)", "method": "Plane-wave PAW DFT in VASP 6.6.1, at 0 K with no vibrations. rev-vdW-DF2 relaxed the structures, and r²SCAN+rVV10, optB88-vdW and BEEF-vdW are single points on those. The three vdW-DFs use VASP's recommended PAW datasets at 500 eV, and r²SCAN+rVV10 harder ones at 600 eV. The single points have real-space projectors, a dipole correction and on a metal a finer mesh of k-points than the relaxations. Smearing is Gaussian, of 0.15 eV on a metal and otherwise 0.03, and energies are extrapolated to none. At each density, rigid molecules with extended chains were packed from random starts, the learned potential PET-MAD-S with D3 relaxed and varied the best of those, and DFT relaxed the lowest few. The free molecule is the lowest of up to four conformers, with its chain extended. A second search on the potential began from the lowest arrangements of the heads and their protons that it had found with ethyl tails.", "known_errors": "This kind of calculation missed our marks against measured monolayers, each of which was compared at its measured density, or else at the one with the lowest energy per molecule. For 33 layers the change of work function was off by 0.5 to 0.6 eV (69 to 87%, by the functional), mostly too negative, which is about as poor as guessing one value. Only 8 of those were measured from a clean face, and there rev-vdW-DF2 was off by 0.4 eV (56%). The tilts of 22 were off by 23° (109%), mostly too large. The thicknesses of 13 were off by 18%, and the densities of 18 by 19%, both mostly too small. The energies are unchecked. A second, harder search of 55 random layers found a packing over 0.1 eV lower for 3 of them, by up to 0.3 eV (16%). It moved their changes of work function, which depend strongly on the packing, by about 0.14 eV (12%) on average, and by up to 1.6 eV. Finer k-points moved 16 layers' energies by at most 0.02 eV (0.3% on average). The layer is a perfect crystal with at most three molecules in its cell, on a flat face. So small a cell can space the heads unevenly, which overstates a layer's crowding. A real layer has disordered chains, domains and pinholes, and may rebuild the face, as thiolates do on Cu, Ag and Au by binding adatoms. The search started from the stated form of the head, with acidic protons free to move, so another form may be lower. No barrier to forming the layer, or to its falling apart, was calculated. The energies leave out the entropy that a gas loses on binding, and any solvent, so they don't by themselves say which density forms. ", "face": {"name": "bare Ru(0001)", "made": "The slab was cut from the bulk crystal, with 4 atomic layers. The lowest 2 are held at the bulk's places. It keeps the lattice constants of r²SCAN+rVV10, and was relaxed again in each layer's own cell."}, "molecule": {"formula": "C₁₂H₁₁O₃P", "smiles": "OP(=O)(O)c1ccc(cc1)c1ccccc1", "R": "biphenyl-4-yl"}, "equation": "R–PO(OH)₂ → RPO₃H* + ½ H₂", "notation": "* marks what is on the face, and a negative energy is downhill from the clean face and the gas. A tilt is from the face's normal, and the thickness runs from the clean face's highest atom to each molecule's highest, both other than H, and is averaged over the cell's molecules. The change of work function is that of the vacuum level over the face, against that under the slab.", "layers": [{"molecules_per_nm²": 4.54, "area_per_molecule_Å²": 22.0, "molecules_in_the_cell": 2, "k_points": "7×7", "energy_of_the_equation_per_molecule_eV": {"rev-vdW-DF2": -2.64, "r²SCAN+rVV10": -2.99, "optB88-vdW": -2.96, "BEEF-vdW": -1.76}, "energy_per_area_in_rev-vdW-DF2_eV_per_nm²": -12.0, "change_of_work_function_eV": {"rev-vdW-DF2": -2.8, "r²SCAN+rVV10": -2.81, "optB88-vdW": -2.76, "BEEF-vdW": -2.6}, "work_function_of_the_clean_slab_eV": {"rev-vdW-DF2": 5.38, "r²SCAN+rVV10": 5.16, "optB88-vdW": 5.32, "BEEF-vdW": 5.23}, "tilt_of_each_tail_degrees": [7, 4], "thickness_Å": 11.5, "each_molecule's_bonds_to_the_face_Å": ["O–Ru 2.13, O–Ru 2.17, O–Ru 2.41", "O–Ru 2.14, O–Ru 2.17, O–Ru 2.38"], "packings_relaxed_with_the_potential": 239, "DFT's_other_packings_above_it_eV_per_molecule": [0.05, 0.05]}, {"molecules_per_nm²": 3.97, "area_per_molecule_Å²": 25.2, "molecules_in_the_cell": 2, "k_points": "6×6", "energy_of_the_equation_per_molecule_eV": {"rev-vdW-DF2": -2.69, "r²SCAN+rVV10": -3.0, "optB88-vdW": -3.01, "BEEF-vdW": -2.02}, "energy_per_area_in_rev-vdW-DF2_eV_per_nm²": -10.7, "change_of_work_function_eV": {"rev-vdW-DF2": -2.44, "r²SCAN+rVV10": -2.44, "optB88-vdW": -2.41, "BEEF-vdW": -2.24}, "work_function_of_the_clean_slab_eV": {"rev-vdW-DF2": 5.36, "r²SCAN+rVV10": 5.17, "optB88-vdW": 5.33, "BEEF-vdW": 5.24}, "tilt_of_each_tail_degrees": [21, 13], "thickness_Å": 11.3, "each_molecule's_bonds_to_the_face_Å": ["O–Ru 2.15, O–Ru 2.25", "O–Ru 2.16, O–Ru 2.17, O–Ru 2.22"], "packings_relaxed_with_the_potential": 240, "DFT's_other_packings_above_it_eV_per_molecule": [0.01, 0.09, 0.13]}, {"molecules_per_nm²": 3.17, "area_per_molecule_Å²": 31.5, "molecules_in_the_cell": 1, "k_points": "6×9", "energy_of_the_equation_per_molecule_eV": {"rev-vdW-DF2": -2.55, "r²SCAN+rVV10": -2.81, "optB88-vdW": -2.89, "BEEF-vdW": -2.05}, "energy_per_area_in_rev-vdW-DF2_eV_per_nm²": -8.1, "change_of_work_function_eV": {"rev-vdW-DF2": -1.53, "r²SCAN+rVV10": -1.53, "optB88-vdW": -1.49, "BEEF-vdW": -1.36}, "work_function_of_the_clean_slab_eV": {"rev-vdW-DF2": 5.38, "r²SCAN+rVV10": 5.17, "optB88-vdW": 5.32, "BEEF-vdW": 5.23}, "tilt_of_each_tail_degrees": [41], "thickness_Å": 9.7, "each_molecule's_bonds_to_the_face_Å": ["O–Ru 2.10, O–Ru 2.17"], "packings_relaxed_with_the_potential": 214, "DFT's_other_packings_above_it_eV_per_molecule": [0.05, 0.05]}], "between_the_densities": {"molecules_per_nm²_with_the_lowest_energy_per_molecule": {"rev-vdW-DF2": 3.97, "r²SCAN+rVV10": 3.97, "optB88-vdW": 3.97, "BEEF-vdW": 3.17}, "one_density_is_within_0.05_eV_of_the_lowest_in_every_method": true, "energy_of_each_added_molecule_eV": {"from 3.17 to 3.97 per nm²": {"rev-vdW-DF2": -3.2, "r²SCAN+rVV10": -3.8, "optB88-vdW": -3.5, "BEEF-vdW": -1.9}, "from 3.97 to 4.54 per nm²": {"rev-vdW-DF2": -2.3, "r²SCAN+rVV10": -2.9, "optB88-vdW": -2.7, "BEEF-vdW": 0.1}}, "note": "An added molecule's energy is a small difference between two layers, which magnifies their errors several times."}, "structure_of_one_layer": {"molecules_per_nm²": 4.54, "cell_Å": [[-5.394, -4.671, 0.0], [1.348, -7.007, 0.0], [0.0, 0.0, 36.0]], "atoms_Å": ["Ru -2.70 -7.79 1.00 held", "Ru -1.35 -8.56 3.13 held", "Ru -2.69 -7.78 5.28", "Ru -1.34 -8.58 7.35", "Ru -4.05 -5.45 1.00 held", "Ru -2.70 -6.23 3.13 held", "Ru -4.04 -5.46 5.28", "Ru -2.67 -6.22 7.35", "Ru -1.35 -5.45 1.00 held", "Ru 0.00 -6.23 3.13 held", "Ru -1.35 -5.45 5.28", "Ru -0.01 -6.21 7.34", "Ru -2.70 -3.11 1.00 held", "Ru -1.35 -3.89 3.13 held", "Ru -2.69 -3.11 5.27", "Ru -1.34 -3.89 7.29", "Ru 0.00 -3.11 1.00 held", "Ru -4.05 -8.56 3.13 held", "Ru -0.00 -3.11 5.27", "Ru -4.07 -8.56 7.31", "Ru 0.00 -7.79 1.00 held", "Ru 0.00 -1.56 3.13 held", "Ru 0.00 -7.78 5.29", "Ru -0.03 -1.57 7.35", "Ru -4.05 -10.12 1.00 held", "Ru -4.05 -3.89 3.13 held", "Ru -4.04 -10.12 5.28", "Ru -4.02 -3.90 7.30", "O -5.44 -6.10 9.51", "P -5.13 -4.71 10.03", "O -3.93 -3.95 9.43", "O -6.45 -3.82 9.73", "C -4.84 -4.71 11.80", "C -5.74 -5.33 12.67", "C -5.56 -5.25 14.04", "C -4.47 -4.57 14.60", "C -3.53 -4.00 13.72", "C -3.71 -4.06 12.34", "C -4.30 -4.51 16.06", "C -3.04 -4.67 16.66", "C -2.89 -4.69 18.04", "C -4.01 -4.51 18.86", "C -5.27 -4.32 18.29", "C -5.41 -4.33 16.90", "H -6.17 -2.82 9.74", "H -6.58 -5.91 12.25", "H -6.27 -5.76 14.71", "H -2.66 -3.47 14.13", "H -2.97 -3.60 11.68", "H -2.16 -4.84 16.02", "H -1.91 -4.85 18.48", "H -3.90 -4.52 19.95", "H -6.14 -4.15 18.92", "H -6.40 -4.16 16.46", "O -3.99 0.65 9.52", "P -4.30 -0.74 10.03", "O -5.51 -1.50 9.45", "O -2.98 -1.64 9.71", "C -4.53 -0.76 11.81", "C -3.58 -0.14 12.64", "C -3.69 -0.24 14.02", "C -4.77 -0.92 14.62", "C -5.74 -1.48 13.78", "C -5.63 -1.41 12.40", "C -4.86 -0.99 16.09", "C -6.09 -0.83 16.75", "C -6.15 -0.82 18.15", "C -4.99 -1.01 18.91", "C -3.77 -1.20 18.26", "C -3.70 -1.19 16.87", "H -3.26 -2.63 9.72", "H -2.76 0.43 12.19", "H -2.95 0.26 14.66", "H -6.59 -2.02 14.22", "H -6.39 -1.86 11.77", "H -6.99 -0.66 16.17", "H -7.11 -0.65 18.64", "H -5.04 -1.00 20.00", "H -2.86 -1.37 18.84", "H -2.74 -1.36 16.37"]}, "run_times": ["rev-vdW-DF2 relaxation of a molecule in VASP, with the learned potential PET-MAD-S choosing the steps, 3 runs (27 atoms): 525 to 1,001 s each on 32 vCPUs (AMD EPYC).", "single points of a molecule in VASP, in rev-vdW-DF2, optB88-vdW, BEEF-vdW (27 atoms): 571 s on 32 vCPUs (AMD EPYC).", "single points of a molecule in VASP, in r²SCAN+rVV10 (27 atoms): 366 s on 32 vCPUs (AMD EPYC).", "rev-vdW-DF2 relaxation of a molecule in VASP, with the learned potential PET-MAD-S choosing the steps (2 atoms): 160 s on 8 vCPUs (AMD EPYC).", "single points of a molecule in VASP, in rev-vdW-DF2, optB88-vdW, BEEF-vdW (2 atoms): 206 s on 8 vCPUs (AMD EPYC).", "single points of a molecule in VASP, in r²SCAN+rVV10 (2 atoms): 183 s on 8 vCPUs (AMD EPYC).", "search over packings with the learned potential PET-MAD-S and D3, 12 runs (52 to 84 atoms): 215 to 634 s each on 32 vCPUs (AMD EPYC, Intel Xeon).", "rev-vdW-DF2 relaxation in VASP, with the learned potential PET-MAD-S choosing the steps, 7 runs (80 to 84 atoms): 1,854 to 3,057 s each on 32 vCPUs (AMD EPYC, Intel Xeon).", "rev-vdW-DF2 relaxation in VASP, with the learned potential PET-MAD-S choosing the steps, 12 runs (20 to 46 atoms): 989 to 2,704 s each on 16 vCPUs (AMD EPYC, Intel Xeon).", "single points in VASP, in rev-vdW-DF2, optB88-vdW, BEEF-vdW, 5 runs (80 to 84 atoms): 3,991 to 6,595 s each on 32 vCPUs (AMD EPYC, Intel Xeon).", "single points in VASP, in rev-vdW-DF2, optB88-vdW, BEEF-vdW, 7 runs (20 to 46 atoms): 3,213 to 7,876 s each on 16 vCPUs (AMD EPYC, Intel Xeon).", "single points in VASP, in r²SCAN+rVV10, 6 runs (20 to 84 atoms): 2,610 to 6,681 s each on 32 vCPUs (AMD EPYC, Intel Xeon).", "single points in VASP, in rev-vdW-DF2, with spin, 2 runs (80 to 84 atoms): 1,659 to 1,660 s each on 32 vCPUs (AMD EPYC, Intel Xeon).", "search over packings with the learned potential PET-MAD-S and D3, 6 runs (32 to 46 atoms): 196 to 500 s each on 16 vCPUs (AMD EPYC).", "single points in VASP, in rev-vdW-DF2, with spin (46 atoms): 1,359 s on 16 vCPUs (AMD EPYC)."]}